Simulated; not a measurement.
{"formula": "Mg2TcN3", "space_group": "P-1", "property": "magnetic ground state among collinear orders", "method": {"name": "r²SCAN", "program": "dft", "known_error": "On insulators without a U in our tests, it told rightly whether a magnet has a net moment or is an antiferromagnet in 124 of 135, missed measured ordered moments by 0.4 μB on average, and gave an order to 9 of 22 that really have none. Its competing phases and elements may have used any of our builds. Put on one zero, their energies agreed within 0.13 meV per atom in nine of ten, but about one magnetic run in fifty ended in another state."}, "notes": ["The moments are spins alone, and a site's is that within a sphere whose radius is about 0.4 of its atom's shortest bond.", "A label such as N2 counts that element's sites, in the structure's order."], "caution": "Some of these results are doubtful; see the notes after them.", "values": {"magnetic_order": "antiferromagnetic", "kind_of_order_is_decided_in_this_method": true, "net_moment_μB_per_formula_unit": 0.0, "site_moments_μB": {"Tc": [0.47, -0.47], "N2": [0.05, -0.05], "N3": [0.04, -0.04]}, "list_of_orders": [{"order": "the ground state's order (spins opposed in all of the Tc–Tc pairs at 2.50 Å, none at 3.19 Å, all at 4.71 Å and none at 4.77 Å)", "energy_meV_per_magnetic_atom": -42}, {"order": "spins opposed in all of the Tc–Tc pairs at 2.50 Å, none at 3.19 Å, all at 4.71 Å and all at 4.77 Å", "energy_meV_per_magnetic_atom": -38}, {"order": "spins opposed in all of the Tc–Tc pairs at 2.50 Å, all at 3.19 Å, all at 4.71 Å and none at 4.77 Å", "energy_meV_per_magnetic_atom": -35}, {"order": "spins opposed in all of the Tc–Tc pairs at 2.50 Å, all at 3.19 Å, all at 4.71 Å and all at 4.77 Å", "energy_meV_per_magnetic_atom": -34}, {"order": "no moments", "energy_meV_per_magnetic_atom": 0}]}, "structure": {"cell": {"a": 5.396, "b": 5.65, "c": 5.703, "alpha": 65.82, "beta": 65.41, "gamma": 67.57}, "sites": [["Mg", "2i", 0.0769, 0.4278, 0.2516], ["Mg", "2i", 0.4159, 0.7458, 0.587], ["Tc", "2i", 0.275, 0.9271, 0.0772], ["N", "2i", 0.0534, 0.7784, 0.9273], ["N", "2i", 0.258, 0.6163, 0.3807], ["N", "2i", 0.4206, 0.091, 0.2476]], "relaxed_in": "r²SCAN", "starting_structure": "a guess, made by putting other elements into another crystal's structure, and relaxing or resizing it with learned potentials"}, "ground_state": {"method": "r²SCAN", "program": "dft", "energy_above_hull_meV_per_atom": 0}, "notes_on_the_results": {"notes": ["By their coarse meshes of k-points, the list's energies can be several meV off.", "Spins are opposed in all of the Tc–Tc pairs at 2.55 Å and in none at 3.16 Å. The spins form (111) layers 1.9 to 2.4 Å apart, two up and two down.", "This is the lowest state found from 19 collinear starts. The list's distances and energies, per Tc, are from rougher runs with fewer k-points, on the structure relaxed from parallel spins. With the two compared states relaxed and with the full k-points, this state lies 51 meV per Tc below the state without moments. The list leaves out further states, from −34 up.", "Without a U, the gap in r²SCAN of a compound with moments on an open d shell can be several times too narrow."]}}